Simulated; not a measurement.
{"material": "F-43m BAs(110) on I-42d SiO₂(001)", "family": "junctions of semiconductors and insulators", "design": {"substrate": "SiO2 I-42d", "film": "BAs", "fit": 1}, "method": "One abrupt interface between two stoichiometric slabs in vacuum, at 0 K, with the film strained to the substrate. Each crystal was relaxed beforehand in r²SCAN+rVV10 in VASP. The learned potential PET-MAD ranked its faces and endings, and with D3 chose the arrangement, and but for a ferromagnet set the film's thinning and inner displacements and each slab's far face, which DFT holds as they are. r²SCAN+rVV10 in our DFT code (PAW, 480 eV, dipole correction) relaxed up to 6 Å on each side of the interface, and the same atoms of each slab alone, for up to three pairs of endings. The values are those of the pair with the highest work of separation less what its two cuts cost in the potential. Band edges are those of the unstrained bulk crystals in HSE06, plus any spin–orbit shift from r²SCAN in VASP, lined up by the atoms' potentials in each slab's middle, and followed to the interface along any field there.", "check_against_measurements": {"summary": "The valence offsets were compared with published measurements on 103 pairs, whatever face was measured, and the conduction offsets on 40, many of them derived from measured gaps. They were 0.91 and 0.93 eV off (root mean square). Half of the valence offsets were within 0.38 eV, but 19 missed by over 1 eV, and the worst by 3.9 eV. Sorted afterwards, those with a face that is said to be made neutral by a partly filled plane, or with a warning of a field, did no better than predicting no change, and those with a gap of over 6 eV were about 1.2 eV off. The work and the dipole are unchecked. About a fifth of the library was added after this comparison: most of its magnets, ordered alloys and semimetals, every crystal of over 24 atoms, and those with Pr, Nd or a noble gas.", "properties": {"valence offset": {"bar": "missed, with a mean error in a change of 0.92 eV, against a bar of 0.35 and 1.76 for predicting no change", "least_change_taken_as_resolved": "0.95 eV"}, "conduction offset": {"bar": "missed, with a mean error in a change of 0.70 eV, against a bar of 0.35 and 1.42 for predicting no change", "least_change_taken_as_resolved": "0.95 eV"}}}, "known_limit": "An outer plane is only partly filled on SiO₂(001) (which keeps O of a plane of O₂). Such a face's bare levels may be far from a real surface's, and so may the line-up where the crystals hardly bond. The comparison with measurements didn't count these among its partly filled polar planes. Our DFT code often warns that a k-mesh, which is shifted off Γ, lacks the crystal's symmetry. For 107 bulk crystals with that warning, the HSE06 gaps were within 0.1 eV of VASP's. Its effect on the slabs is untested.", "warnings": ["Nothing tests whether the two crystals would react, or whether this interface could be grown. Other faces, endings or oxygen contents can give very different values."], "substrate": {"formula": "SiO2", "space_group": "I-42d", "lattice_lengths_A": [4.886, 4.886, 7.298], "face": "(001)", "cells_in_the_ending": 1, "outer_planes_before_relaxing": "O, Si at 0.9 Å, O₂ at 1.8 Å, Si at 2.7 Å", "hse06_gap_eV": 7.83, "spin_orbit_coupling_included": false, "bare_ionisation_energy_eV": 9.81, "bare_electron_affinity_eV": 1.98}, "film": {"formula": "BAs", "space_group": "F-43m", "lattice_lengths_A": [4.78, 4.78, 4.78], "face": "(110)", "cells_in_the_ending": 1, "outer_planes_before_relaxing": "BAs, BAs at 1.7 Å", "hse06_gap_eV": 1.75, "spin_orbit_coupling_included": true, "bare_ionisation_energy_eV": 5.4, "bare_electron_affinity_eV": 3.64}, "fit": "3 cells of BAs(110) on 2 of SiO₂(001), with [001] along [100], in 47.7 Å² and 144 atoms; the film is strained by +2.2% and −3.6% in the plane and −0.1% along its normal", "values": {"valence_offset_eV": 4.52, "conduction_offset_eV": -1.56, "work_of_separation_J_per_m2": 0.74, "shortest_distance_across_A": 1.44, "interface_dipole_eV": 0.11, "alignment": "straddling (type I), with the lower conduction edge in BAs and the higher valence edge in BAs"}, "standard_errors": {}, "definitions": {"valence_offset_eV": "The film's valence edge less the substrate's.", "conduction_offset_eV": "The film's conduction edge less the substrate's.", "work_of_separation_J_per_m2": "The energy to part the interface into two relaxed slabs, with the film still strained.", "shortest_distance_across_A": "The shortest distance between an atom of the substrate and one of the film.", "interface_dipole_eV": "How far joining raises the film's levels against the substrate's, from where a common vacuum level puts them."}, "search": ["the learned potential PET-MAD, with D3's dispersion, relaxed 32 placings, and has a work of separation of 1.65 J/m² for this one", "SiO₂ ends, before relaxing and in one cell of its face, in O, Si at 0.9 Å, O₂ at 1.8 Å, Si at 2.7 Å", "BAs ends, before relaxing and in one cell of its face, in BAs, BAs at 1.7 Å"], "other_endings": [], "bonding": "shortest distance across 1.44 Å (B–O, the film's atom first); contacts within 1.17 times their covalent radii and 0.7 Å of both atoms' shortest: B–O 4.2 per nm² at 1.44 Å, As–Si 4.2 per nm² at 2.43–2.48 Å", "structure": {"cell_A": [[4.886, 0.0, 0.0], [0.0, 9.771, 0.0], [0.0, 0.0, 56.0]], "symbols": "O Si O O Si O O Si O O Si O O Si O O Si O O Si O O Si O O Si O O Si O O Si O O Si O O Si O O Si O O Si O O Si O O Si O O Si O O Si O O Si O B As B As B As B As B As B As B As B As B As B As B As B As B As B As B As B As B As B As B As B As B As B As B As B As B As B As B As B As B As B As B As B As B As B As B As B As B As B As B As B As B As B As", "substrate_atoms": 60, "positions_from_the_learned_potential_A": [[2.18, 3.16, 7.6], [2.69, 4.27, 8.49], [4.2, 4.53, 8.91], [1.79, 0.42, 9.35], [0.33, 0.2, 10.03], [4.63, 1.56, 10.64], [0.55, 4.0, 11.2], [0.06, 2.61, 11.84], [1.2, 1.95, 12.77], [3.63, 2.93, 12.71], [2.44, 2.44, 13.67], [1.92, 3.66, 14.58], [2.97, 1.22, 14.58], [2.44, 4.89, 15.5], [3.66, 4.36, 16.41], [1.22, 0.53, 16.41], [0.0, 0.0, 17.32], [4.36, 1.22, 18.23], [0.53, 3.66, 18.23], [0.0, 2.44, 19.14], [1.2, 1.92, 20.08], [3.65, 3.03, 20.0], [2.46, 2.46, 20.92], [1.94, 3.64, 21.9], [3.06, 1.21, 21.74], [2.58, 4.79, 22.83], [3.97, 4.15, 23.45], [1.13, 0.78, 23.39], [0.03, 0.16, 24.45], [1.13, 2.94, 25.12], [2.18, 8.05, 7.6], [2.69, 9.16, 8.49], [4.2, 9.41, 8.91], [1.79, 5.3, 9.35], [0.33, 5.08, 10.03], [4.63, 6.45, 10.64], [0.55, 8.88, 11.2], [0.06, 7.49, 11.84], [1.2, 6.84, 12.77], [3.63, 7.82, 12.71], [2.44, 7.33, 13.67], [1.92, 8.55, 14.58], [2.97, 6.11, 14.58], [2.44, 9.77, 15.5], [3.66, 9.24, 16.41], [1.22, 5.41, 16.41], [0.0, 4.89, 17.32], [4.36, 6.11, 18.23], [0.53, 8.55, 18.23], [0.0, 7.33, 19.14], [1.23, 6.79, 20.06], [3.68, 7.81, 20.11], [2.43, 7.3, 21.0], [1.89, 8.55, 21.87], [2.92, 6.12, 22.0], [2.42, 0.07, 22.68], [3.68, 9.32, 23.59], [1.45, 5.17, 23.98], [0.25, 4.22, 24.58], [1.05, 8.96, 25.26], [0.0, 4.28, 47.86], [1.03, 2.65, 48.4], [2.17, 2.65, 46.57], [3.38, 4.28, 46.56], [4.61, 4.28, 44.86], [0.96, 2.65, 44.88], [2.17, 2.65, 43.19], [3.4, 4.28, 43.19], [4.61, 4.28, 41.51], [0.96, 2.65, 41.5], [2.17, 2.65, 39.82], [3.4, 4.28, 39.82], [4.61, 4.28, 38.13], [0.96, 2.65, 38.13], [2.17, 2.65, 36.44], [3.4, 4.28, 36.44], [4.61, 4.28, 34.75], [0.96, 2.65, 34.75], [2.17, 2.65, 33.07], [3.4, 4.28, 33.07], [4.61, 4.28, 31.38], [0.96, 2.65, 31.38], [2.17, 2.64, 29.7], [3.4, 4.27, 29.72], [4.65, 4.24, 28.08], [1.0, 2.63, 28.0], [2.11, 2.75, 26.17], [3.52, 4.32, 26.39], [0.0, 7.53, 47.86], [1.03, 5.9, 48.4], [2.17, 5.9, 46.57], [3.38, 7.53, 46.56], [4.61, 7.53, 44.86], [0.96, 5.91, 44.88], [2.17, 5.91, 43.19], [3.4, 7.54, 43.19], [4.61, 7.54, 41.51], [0.96, 5.91, 41.5], [2.17, 5.91, 39.82], [3.4, 7.54, 39.82], [4.61, 7.54, 38.13], [0.96, 5.91, 38.13], [2.17, 5.91, 36.44], [3.4, 7.54, 36.44], [4.61, 7.54, 34.75], [0.96, 5.91, 34.75], [2.17, 5.91, 33.07], [3.4, 7.54, 33.07], [4.61, 7.54, 31.38], [0.96, 5.91, 31.38], [2.18, 5.91, 29.71], [3.41, 7.55, 29.69], [4.6, 7.56, 27.99], [0.94, 5.91, 28.02], [2.45, 5.97, 26.7], [3.41, 7.56, 26.24], [0.0, 1.02, 47.86], [1.03, 9.16, 48.4], [2.17, 9.16, 46.57], [3.38, 1.02, 46.56], [4.61, 1.02, 44.86], [0.96, 9.16, 44.88], [2.17, 9.16, 43.19], [3.4, 1.02, 43.19], [4.61, 1.02, 41.51], [0.96, 9.16, 41.5], [2.17, 9.16, 39.82], [3.4, 1.02, 39.82], [4.61, 1.02, 38.13], [0.96, 9.16, 38.13], [2.17, 9.16, 36.44], [3.4, 1.02, 36.44], [4.61, 1.02, 34.75], [0.96, 9.16, 34.75], [2.17, 9.16, 33.07], [3.4, 1.02, 33.07], [4.61, 1.02, 31.38], [0.96, 9.16, 31.38], [2.16, 9.17, 29.7], [3.41, 1.03, 29.68], [4.57, 1.04, 27.95], [0.95, 9.18, 28.03], [2.04, 9.12, 26.28], [3.39, 1.02, 26.2]], "relaxed_positions_A": [[2.18, 3.16, 7.6], [2.69, 4.27, 8.49], [4.2, 4.53, 8.91], [1.79, 0.42, 9.35], [0.33, 0.2, 10.03], [4.63, 1.56, 10.64], [0.55, 4.0, 11.2], [0.06, 2.61, 11.84], [1.2, 1.95, 12.77], [3.63, 2.93, 12.71], [2.44, 2.44, 13.67], [1.92, 3.66, 14.58], [2.97, 1.22, 14.58], [2.44, 4.89, 15.5], [3.66, 4.36, 16.41], [1.22, 0.53, 16.41], [0.0, 0.0, 17.32], [4.36, 1.22, 18.23], [0.53, 3.66, 18.23], [0.0, 2.44, 19.14], [1.2, 1.93, 20.07], [3.64, 3.03, 19.99], [2.46, 2.46, 20.92], [1.95, 3.65, 21.9], [3.07, 1.21, 21.72], [2.59, 4.79, 22.84], [3.98, 4.15, 23.44], [1.13, 0.79, 23.37], [0.04, 0.18, 24.44], [1.11, 2.93, 25.13], [2.18, 8.05, 7.6], [2.69, 9.16, 8.49], [4.2, 9.41, 8.91], [1.79, 5.3, 9.35], [0.33, 5.08, 10.03], [4.63, 6.45, 10.64], [0.55, 8.88, 11.2], [0.06, 7.49, 11.84], [1.2, 6.84, 12.77], [3.63, 7.82, 12.71], [2.44, 7.33, 13.67], [1.92, 8.55, 14.58], [2.97, 6.11, 14.58], [2.44, 9.77, 15.5], [3.66, 9.24, 16.41], [1.22, 5.41, 16.41], [0.0, 4.89, 17.32], [4.36, 6.11, 18.23], [0.53, 8.55, 18.23], [0.0, 7.33, 19.14], [1.23, 6.79, 20.05], [3.68, 7.81, 20.1], [2.43, 7.3, 21.0], [1.89, 8.56, 21.86], [2.93, 6.11, 21.99], [2.43, 0.07, 22.67], [3.69, 9.33, 23.58], [1.46, 5.16, 23.98], [0.25, 4.23, 24.59], [1.05, 8.96, 25.24], [-0.0, 4.27, 47.86], [1.03, 2.64, 48.4], [2.16, 2.64, 46.58], [3.37, 4.27, 46.57], [4.61, 4.27, 44.87], [0.96, 2.64, 44.88], [2.16, 2.64, 43.2], [3.4, 4.27, 43.2], [4.6, 4.27, 41.51], [0.96, 2.64, 41.51], [2.16, 2.64, 39.82], [3.4, 4.27, 39.82], [4.6, 4.27, 38.14], [0.96, 2.64, 38.13], [2.16, 2.64, 36.45], [3.4, 4.27, 36.45], [4.6, 4.27, 34.76], [0.96, 2.64, 34.76], [2.16, 2.64, 33.07], [3.4, 4.27, 33.07], [4.6, 4.27, 31.38], [0.96, 2.64, 31.38], [2.17, 2.63, 29.7], [3.4, 4.26, 29.72], [4.65, 4.23, 28.09], [1.0, 2.62, 28.0], [2.09, 2.74, 26.16], [3.51, 4.31, 26.4], [-0.0, 7.53, 47.86], [1.03, 5.9, 48.4], [2.16, 5.9, 46.58], [3.37, 7.53, 46.57], [4.61, 7.53, 44.87], [0.96, 5.9, 44.88], [2.16, 5.9, 43.2], [3.4, 7.53, 43.2], [4.6, 7.53, 41.51], [0.96, 5.9, 41.51], [2.16, 5.9, 39.82], [3.4, 7.53, 39.82], [4.6, 7.53, 38.14], [0.96, 5.9, 38.13], [2.16, 5.9, 36.45], [3.4, 7.53, 36.45], [4.6, 7.53, 34.76], [0.96, 5.9, 34.76], [2.16, 5.9, 33.07], [3.4, 7.53, 33.07], [4.6, 7.53, 31.38], [0.96, 5.9, 31.38], [2.18, 5.91, 29.71], [3.4, 7.54, 29.69], [4.58, 7.54, 27.98], [0.92, 5.91, 28.03], [2.44, 5.96, 26.72], [3.42, 7.54, 26.18], [-0.0, 1.01, 47.86], [1.03, 9.16, 48.4], [2.16, 9.16, 46.58], [3.37, 1.01, 46.57], [4.61, 1.01, 44.87], [0.96, 9.16, 44.88], [2.16, 9.16, 43.2], [3.4, 1.02, 43.2], [4.6, 1.02, 41.51], [0.96, 9.16, 41.51], [2.16, 9.16, 39.82], [3.4, 1.02, 39.82], [4.6, 1.02, 38.14], [0.96, 9.16, 38.13], [2.16, 9.16, 36.45], [3.4, 1.02, 36.45], [4.6, 1.02, 34.76], [0.96, 9.16, 34.76], [2.16, 9.16, 33.07], [3.4, 1.02, 33.07], [4.6, 1.02, 31.38], [0.96, 9.16, 31.38], [2.15, 9.17, 29.7], [3.4, 1.02, 29.68], [4.57, 1.03, 27.96], [0.94, 9.17, 28.02], [2.04, 9.09, 26.27], [3.38, 1.01, 26.19]], "largest_force_eV_per_A": 0.066}, "run_times": ["structure search with the learned potential PET-MAD and D3 (144 atoms): 303 s on 16 vCPUs (AMD EPYC).", "r²SCAN+rVV10 potentials and edges of a bulk crystal in our DFT code, 2 runs (2 to 6 atoms): 4 to 6 s each on 16 vCPUs (AMD EPYC).", "HSE06 band edges of a bulk crystal in our DFT code, 2 runs (2 to 6 atoms): 8 s each on 16 vCPUs (AMD EPYC, Intel Xeon).", "r²SCAN+rVV10 relaxation of a slab in our DFT code, 3 runs (60 to 144 atoms): 58 to 222 s each on 16 vCPUs (AMD EPYC).", "r²SCAN+rVV10 single point of a slab in our DFT code, 3 runs (60 to 144 atoms): 23 to 75 s each on 16 vCPUs (AMD EPYC, Intel Xeon)."]}